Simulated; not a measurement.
{"property": "local vibrational modes of a defect", "host": "diamond", "formula": "C", "defect": "B on a site of C paired with Mg on a site of C", "symbol": "B_C–Mg_C", "charge": "0", "space_group_of_the_host": "Fd-3m", "series": ["Local modes of B on a site of C paired with another defect, in diamond", "Local modes of B_C–Mg_C in diamond, by charge", "Local modes of B_C–Mg_C(0) across hosts"], "method": "Every value is calculated by DFT, and not measured, in the plane-wave PAW program VASP 6.6.1, and is in the meta-GGA r²SCAN unless it's under another method's name. The cell has 96 sites, on the lattice of r²SCAN in our DFT code, with one mean-value k-point, a cutoff of 500 eV and the PAW files B_GW, C_GW_new and Mg. Each run began with a rough one in PBEsol. The form and spin that it starts from were the lowest at this charge in HSE06, in a search of many sites, shapes and spins in our DFT code, on an earlier build, in which this charge is stable for some Fermi levels. That leaves out states whose carrier spreads into the host's bands. Such a search misses a lower form in about 4% of cases. r²SCAN relaxed that start, and moved the light atom (B#1) by ±0.02 Å along three axes. The other force constants began as the perfect supercell's in r²SCAN, with guessed springs for new bonds. Those that a local mode needs were then calculated, by further moves along it, until at least 95% of it lay along calculated moves. That analysis is by our own code. To compare methods, the screened hybrid HSE06 and the GGAs PBEsol and RPBE were each set to relax the defect in that cell, and to move it there along the highest of those modes, up to three (only the highest of a degenerate set), allowing for a small change in their shape. All keep that one lattice. Each method's own would change its values. There is no dispersion term, spin–orbit coupling, temperature or zero-point expansion of the lattice.", "lab_check": "For modes of heavier atoms, r²SCAN passed a check against 45 measured lines in semiconductors, with none in an oxide. It found no mode for one. Its harmonic values of the rest were 2.0% off on average and 9% at worst, and its changes between defects in one host were 8% off, with the right sign in 269 of the 270 that were over 3%. HSE06 was about 2% off, and PBEsol and RPBE 3 to 4% too low. Over both H and heavier atoms, 45 isotope shifts were 4.6% off. Most of the measured lines were read in abstracts, reviews and tables, and no mode in a gap of the host's bands was among them.", "known_error": "In 95 defects in oxides, nitrides and other crystals with wide gaps, a cell of about twice this size changed local modes by 0.5% on average and 2.6% at most, but for one that relaxed otherwise. A 2×2×2 k-mesh changed those of about 120 defects by 0.2% on average and 3% at most. Harder PAW files at 950 eV changed 115 defects' modes by 0.5% on average and 7% at most. Moving every atom changed three defects' by at most 0.2%. A mode near a band's edge can count as local in one cell and not in another, and one can be missed if it's weakly localised, above all in a gap, or if it lies mostly on a displaced neighbour. Under 1,000 cm⁻¹ HSE06's values, which come from its forces, are now and then rough. ", "definitions": "A local mode here lies outside the perfect crystal's phonon bands (over 1% above their top, or in a gap and 2.5% clear of them), and has at least 30% of its kinetic energy on the light atoms and their neighbours. The defect's other atoms may have modes of their own, which are given apart, and only where they were calculated and lie over 2% above the bands. The point group is that of the atoms within about 3 Å of the defect, to 0.05 Å. Modes that it makes degenerate are given as one, at their mean, since the cell's shape and its k-points can split them, and can lower the point group too. Wavenumbers are harmonic unless they're called anharmonic, and are for each element's commonest isotope. Whether a mode shows in infrared absorption or Raman scattering isn't calculated. A light atom's force constants and own wavenumbers are with every other atom held, along its three principal axes, and aren't lines of a spectrum. Its quartiles are those of the wavenumbers among which its kinetic energy along that axis is shared once all atoms move. Inside the host's bands these are rough, since they rest mostly on the perfect crystal's force constants, and are no sharp lines. A small v is a vacancy.", "notes": ["In its shape's description a list of an atom's neighbours stops at twelve, so more can lie within its range of lengths."], "structure_in_r²SCAN": {"shape": "One Mg lies on a 4-fold site of C, with 1 B at 1.87 Å and 11 C at 1.87 to 2.58 Å. One B lies 0.60 Å from a 4-fold site of C, with 3 C at 1.51 to 1.52 Å and 1 Mg at 1.87 Å. Those two atoms are 1.87 Å apart.", "point_group": "Cs, but within 0.15 Å of C3v", "atoms_Å": {"B#1": "0.000 0.000 0.000", "C#2": "1.274 0.573 0.573", "C#3": "-0.583 0.572 -1.278", "C#4": "-0.580 -1.280 0.573", "Mg#5": "1.051 -1.093 -1.093", "C#6": "0.190 -2.301 -2.288"}, "largest_force_left_eV/Å": 0.006}, "electrons_in_r²SCAN": {"net_spin_μB": 1, "moments_in_the_atoms'_spheres_μB": {"Mg#5": 0.05, "C#6": 0.32}, "least_gap_within_one_spin_at_the_k_point_eV": 0.4, "energies_of_other_net_spins_above_it_unrelaxed_eV": {"3 μB": 1.81}}, "top_of_the_host's_phonon_bands_in_r²SCAN": "1349 cm⁻¹, from the force constants of a perfect cell of 216 sites.", "local_modes": [{"r²SCAN_wavenumber_cm⁻¹": 1400, "degeneracy": 1, "lies": "4% above the host's phonon bands", "motion": "It mainly stretches C#2–B#1.", "shares_of_its_kinetic_energy": {"C#2": 0.33, "B#1": 0.32, "C#3": 0.08, "C#4": 0.07}, "moves_for_a_longest_of_1": {"B#1": "-0.81 -0.40 -0.42", "C#2": "0.89 0.27 0.28", "C#3": "0.23 -0.02 0.41", "C#4": "0.22 0.39 -0.02"}, "changes_of_bonds_with_those_moves": {"B#1–C#2": 1.95, "B#1–C#3": -0.96, "B#1–C#4": -0.92}, "direction_of_B#1's_move": "19° from a ⟨111⟩ direction", "isotopes_in_r²SCAN": [{"change": "¹⁰B in place of ¹¹B at B#1", "wavenumber_cm⁻¹": 1424, "shift_cm⁻¹": 23.8}, {"change": "¹³C in place of ¹²C at C#2", "wavenumber_cm⁻¹": 1386, "shift_cm⁻¹": -14.7}], "by_method_cm⁻¹": {"r²SCAN": 1400, "HSE06": 1414, "PBEsol": 1377, "RPBE": 1386}, "methods'_range_as_%_of_their_mean": 2.6}, {"r²SCAN_wavenumber_cm⁻¹": 1378, "degeneracy": 1, "lies": "2% above the host's phonon bands", "shares_of_its_kinetic_energy": {"B#1": 0.29, "C#4": 0.23, "C#3": 0.22}, "moves_for_a_longest_of_1": {"B#1": "0.00 0.71 -0.70", "C#2": "0.00 -0.09 0.09", "C#3": "0.20 -0.26 0.77", "C#4": "-0.20 -0.79 0.27", "C#6": "0.00 0.05 -0.05"}, "changes_of_bonds_with_those_moves": {"B#1–C#3": -1.68, "B#1–C#4": 1.71}, "direction_of_B#1's_move": "0° from a ⟨110⟩ direction", "isotopes_in_r²SCAN": [{"change": "¹⁰B in place of ¹¹B at B#1", "wavenumber_cm⁻¹": 1400, "shift_cm⁻¹": 21.7}], "by_method_cm⁻¹": {"r²SCAN": 1378, "HSE06": 1392, "PBEsol": 1358, "RPBE": 1367}, "methods'_range_as_%_of_their_mean": 2.4}], "light_atoms_in_r²SCAN": [{"atom": "B#1", "neighbours_Å": {"C#2": 1.509, "C#3": 1.516, "C#4": 1.517, "Mg#5": 1.87}, "principal_axes": [{"axis": "0.80 0.39 0.45", "force_constant_eV/Å²": 43.5, "own_wavenumber_cm⁻¹": 1036, "quartiles_cm⁻¹": [570, 960, 1400]}, {"axis": "-0.03 -0.72 0.69", "force_constant_eV/Å²": 41.6, "own_wavenumber_cm⁻¹": 1014, "quartiles_cm⁻¹": [590, 940, 1380]}, {"axis": "-0.59 0.57 0.57", "force_constant_eV/Å²": 33.7, "own_wavenumber_cm⁻¹": 913, "quartiles_cm⁻¹": [850, 990, 1020]}]}], "bonds_by_method_Å": {"mean from B#1 to C#2, C#3 and C#4": {"r²SCAN": 1.514, "HSE06": 1.518, "PBEsol": 1.52, "RPBE": 1.518}}, "host_crystal": {"primitive_cell_Å": ["0.0000 1.7799 -1.7799", "-1.7799 -1.7799 0.0000", "0.0000 1.7799 1.7799"], "supercell_matrices": {"96 sites": [[2, 4, 4], [0, 4, 1], [-2, 0, 3]]}}, "run_times": ["r²SCAN relaxation, force constants and local modes, in VASP, in the small cell (96 atoms): 2,247 s on 16 vCPUs (Intel Xeon).", "HSE06 relaxation and displacements, in VASP, in the small cell (96 atoms): 1,556 s on 32 vCPUs (AMD EPYC).", "PBEsol relaxation and displacements, in VASP, in the small cell (96 atoms): 685 s on 16 vCPUs (AMD EPYC).", "RPBE relaxation and displacements, in VASP, in the small cell (96 atoms): 603 s on 16 vCPUs (Intel Xeon).", "r²SCAN single point at another spin, in VASP, in the small cell (96 atoms): 144 s on 16 vCPUs (AMD EPYC)."]}